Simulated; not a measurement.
{"formula": "EuMnOTe2", "space_group": "C2/m", "property": "plasma frequency and Fermi velocity", "method": {"name": "r²SCAN", "program": "The DFT code and BoltzTraP2 26.3.1", "known_error": "In our tests on 28 metals, its plasma frequencies missed the measured ones by 13% in the median and were mostly too high, most of all in the magnets Fe and FeSn, at 1.7 and 2.6 times the measured."}, "notes": ["BoltzTraP2 interpolated the bands from 5514 irreducible k-points. The sums over the Fermi surface are at 300 K, without spin–orbit coupling. The plasma frequency is Drude's, unscreened. All electrons are taken to have one mean free path λ, which isn't calculated. Correlations that make electrons heavier are left out.", "These are the figures of the magnetic order that is given, and can change much with that order.", "The remaining notes are on the crystal's structure and ground state.", "r²SCAN puts Eu's filled 4f levels too high, which narrows the gap of a compound of divalent Eu or closes it, and its volume can be 5% too small.", "r²SCAN can give a metal moments that are too large, or that the real one lacks, and can choose the wrong order."], "caution": "The crystal's structure or ground state is in some doubt; see the notes after the results.", "structure": {"cell": {"a": 11.996, "b": 4.043, "c": 9.266, "beta": 91.83}, "sites": [["Eu", "4i", 0.2186, 0, 0.3403], ["Mn", "2a", 0, 0, 0], ["Mn", "2d", 0, 0.5, 0.5], ["O", "4i", 0.3445, 0, 0.5475], ["Te", "4i", 0.0553, 0, 0.707], ["Te", "4i", 0.3543, 0, 0.9569]], "relaxed_in": "r²SCAN", "starting_structure": "a guess, made by putting other elements into another crystal's structure, and relaxing or resizing it with learned potentials"}, "values": {"plasma_frequency_eV": 1.74, "rms_fermi_velocity_1e5_m_per_s": 1.67, "resistivity_times_mean_free_path_1e-16_ohm_m2": 36.8, "lowest_plasma_frequency_eV": 1.34, "highest_plasma_frequency_eV": 2.09, "resistivity_times_mean_free_path_along_best_axis_1e-16_ohm_m2": 29.6, "resistivity_times_mean_free_path_along_worst_axis_1e-16_ohm_m2": 44.5, "spin_polarisation_of_current_percent": 25}, "ground_state": {"method": "r²SCAN", "program": "dft", "energy_above_hull_meV_per_atom": 11, "magnetic_order": "ferromagnetic"}, "notes_on_the_results": {"notes": ["The plasma frequency is 2.09 eV along b, 1.72 at 9° from a and 1.34 at 9° from the normal to the ab plane, with a root mean square of 1.74.", "The resistivity times λ is 29.6 × 10⁻¹⁶ Ω m² along b, 39.5 at 13° from c and 44.5 at 13° from the normal to the bc plane, with a harmonic mean of 36.8.", "The mean plasma frequency is 1.38 eV for the majority spin and 1.07 eV for the minority spin, which add in squares. In these sums the two spins have 0.91 and 0.03 states per eV and atom, with root-mean-square velocities of 1.34 and 5.64 × 10⁵ m/s. With one relaxation time, the current's spin polarisation is 25%, in favour of the majority spin.", "The remaining notes are on the crystal's structure and ground state.", "Spin–orbit coupling takes the ground state's density of states at the Fermi level from 0.87 to 1.09 per eV per atom. So large a change may come from a sharp peak, and is then unreliable."]}, "run_times": {"this_property": ["r²SCAN single point with band energies, 24 runs (10 atoms, 432 k-points, spin-polarised): from 31 s (bands at 459 k-points) to 2.8 min (bands at 460 k-points) on 16 vCPUs, summing to 28 min.", "BoltzTraP2, band interpolation and Boltzmann transport, 4 runs (10 atoms): from 6 s (15 bands, 111 irreducible k-points) to 30 s (16 bands, 1,887 irreducible k-points) on 4 vCPUs (AMD EPYC), summing to 52 s.", "BoltzTraP2, band interpolation and Boltzmann transport (10 atoms, 16 bands, 5,514 irreducible k-points): 71 s on 32 vCPUs (AMD EPYC).", "Together these used 8.2 vCPU-hours."]}}